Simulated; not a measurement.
{"series": "Ir in place of Ru at the dislocations of Ru", "what_changes": "the dislocation", "about": "These values are gathered from the members' own records, and the series may have further members that aren't given here. A pair of members is compared in the methods that have both. The methods disagree on it if two put it in opposite orders, each by more than any stated margin, and it's otherwise too close to tell if one is within that margin. Signs are counted likewise. A percentage is null where the mean size is within the margin. Agreement between methods doesn't show that they're right.", "quantities": [{"quantity": "the binding energy at the best place found, in eV (positive for attraction)", "methods_and_checks": ["Plane-wave PAW DFT, on periodic arrays of dislocations 1 to 4 nm apart. PBEsol relaxed the structures, or RPBE those of Fe, Co and Ni, and the other methods are single points. This kind of calculation narrowly missed its check against measurements. r²SCAN gave 9 of 13 bindings within a factor of 1.5 (median error 18%), while H in Al, N in Fe, O in Ta and Ag in Al were 36 to 70% too weak. Differences between like cases had 13 of 16 signs right, but a median error of 53%, where 50% was allowed. That covers only the hosts Al, Fe, Ni, Cu, Ag, Ta and W."], "members": [{"member": "basal ⟨a⟩ edge dislocation", "PBEsol": 0.06, "r²SCAN": 0.07, "RPBE": 0.06}, {"member": "prismatic ⟨a⟩ edge dislocation", "PBEsol": 0.05, "r²SCAN": 0.06, "RPBE": 0.05}], "agreement": {"margin": 0.03, "all methods": {"on_each_member's_sign": {"agree": 2, "disagree": 0}, "on_each_pair's_order": {"agree": 0, "disagree": 0, "too_close_to_tell": 1}}, "r²SCAN against PBEsol": {"on_each_member's_sign": {"agree": 2, "disagree": 0}, "on_each_pair's_order": {"agree": 0, "disagree": 0, "too_close_to_tell": 1}, "mean_difference": 0.01, "mean_absolute_difference_as_percent_of_the_mean_size": 18.2, "mean_absolute_difference_in_changes_between_members_as_percent_of_their_mean_size": null}, "RPBE against PBEsol": {"on_each_member's_sign": {"agree": 2, "disagree": 0}, "on_each_pair's_order": {"agree": 0, "disagree": 0, "too_close_to_tell": 1}, "mean_difference": 0.0, "mean_absolute_difference_as_percent_of_the_mean_size": 0.0, "mean_absolute_difference_in_changes_between_members_as_percent_of_their_mean_size": null}}}]}